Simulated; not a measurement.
{"formula": "K2Mg3O4", "space_group": "C2/c", "property": "effective masses", "method": {"name": "r²SCAN without spin–orbit coupling or phonons, as the bare bands' conductivity masses, averaged over each edge's carriers at 300 K", "program": "The DFT code and BoltzTraP2 26.3.1", "known_error": "We have no test on bands as narrow as its holes', whose masses depend strongly on the functional, and whose real carriers often hop as small polarons, while in our tests the electrons' masses of 12 semiconductors were 8% off HSE06's."}, "notes": ["A carrier's mass is the harmonic mean over directions.", "The distance to the next band is the least at one k-point, among the states within 0.1 eV of the edge.", "Coordinates of k are in the reciprocal axes of the conventional cell.", "The remaining notes are on the crystal's structure and ground state.", "The gap in r²SCAN is typically 20 to 30% too narrow, by our tests."], "values": {"electron_mass_mₑ": 0.42, "electron_masses_by_direction_mₑ": {"at 13° from c": 0.4, "across that direction": 0.43}, "electron_density_of_states_mass_mₑ": 0.41, "effective_density_of_conduction_states_at_300_K_per_cm3": 6.6e+18, "conduction_bottom_at": "Γ", "distance_to_the_next_conduction_band_eV": 2.54, "hole_mass_mₑ": 5.8, "hole_masses_by_direction_mₑ": {"along b": 2.6, "at 3° from c": 9.8, "at 3° from the normal to the bc plane": 39}, "hole_density_of_states_mass_mₑ": 12, "effective_density_of_valence_states_at_300_K_per_cm3": 1e+21, "valence_top_at": "near k = (0.89, 0, −0.17)", "distance_to_the_next_valence_band_eV": 0.0}, "structure": {"cell": {"a": 14.974, "b": 6.401, "c": 5.675, "beta": 102.76}, "sites": [["K", "8f", 0.1165, 0.1188, 0.4915], ["Mg", "4e", 0, 0.5149, 0.25], ["Mg", "8f", 0.1943, 0.3781, 0.0914], ["O", "8f", 0.0621, 0.3307, 0.0465], ["O", "8f", 0.2368, 0.3772, 0.785]], "relaxed_in": "r²SCAN", "starting_structure": "a guess, made by putting other elements into another crystal's structure, and relaxing or resizing it with learned potentials"}, "ground_state": {"method": "r²SCAN", "program": "dft", "energy_above_hull_meV_per_atom": 40, "magnetic_order": "none"}, "run_times": {"this_property": ["r²SCAN single point with band energies, 6 runs (18 atoms, 48 k-points): from 6 s (bands at 46 k-points) to 50 s (bands at 320 k-points) on 16 vCPUs, summing to 2.2 min.", "r²SCAN single point with band energies (18 atoms, 48 k-points, bands at 1 k-point): 9 s on 4 vCPUs (Intel Xeon).", "BoltzTraP2, band interpolation and Boltzmann transport (18 atoms, 8 bands, 625 irreducible k-points): 35 s on 4 vCPUs (AMD EPYC).", "Together these used 38 vCPU-minutes."]}}